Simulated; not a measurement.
{"series": "Wet etching of Si(SiH₃)F₂–SiH₃ by OH⁻", "what_changes": "the number of explicit waters", "about": "These values are gathered from the members' own records, and the series may have further members that aren't given here. A pair of members is compared in the methods that have both. The methods disagree on it if two put it in opposite orders, each by more than any stated margin, and it's otherwise too close to tell if one is within that margin. Signs are counted likewise. A percentage is null where the mean size is within the margin. Agreement between methods doesn't show that they're right.", "quantities": [{"quantity": "the free-energy barrier at 25 °C, in kJ/mol, as the largest rise from the separate reactants, their complex or an intermediate", "methods_and_checks": ["Each cluster is a free molecule, whose name gives the bond that breaks after a dash, or as atoms 1 and 2 of its SMILES, and one step's rate isn't a film's etch rate. The functionals' values are def2-TZVPD single points by PySCF 2.15.1, in SMD water unless another continuum is named, on B3LYP-D4's structures, which a learned potential proposed, and with B3LYP-D4's vibrations. Any CCSD(T) is Psi4 1.11's DLPNO, with MP2's correction to the basis limit and ωB97M-V's solvation. The separate reactants are the cluster alone, and the etchant with its waters, each at 1 mol/L but for water, which is pure. Every method's barrier is along the path whose top is the lowest found by ωB97M-V, though it may start from a minimum beside that path, and every method's highest free energy is on that same path, which needn't be the lowest by the other methods. These calculations missed their check against measurements. ωB97M-V's barriers are 13 kJ/mol (17%) off on average for molecules in water, and order 49 of 53 clearly different pairs rightly, but its differences are about as far off as the measured ones are large. Against films' etch rates it's 27 kJ/mol (30%) off for Si, Ge and their compounds, and 44 (54%) too low for metals' oxides. It orders only 24 of 35 clear pairs of films rightly, and wrongly makes nitride faster than silica in dilute HF, and Ge slower than Si in H₂O₂.", {"for": ["no further water molecules", "1 further water molecule"], "about": "The continuum alone hydrates a small ion too weakly, so with few waters the separate reactants lie too high, by tens of kJ/mol where there are none, and the levels above them are too low. The barrier can still be much higher, with so little water to carry a proton or hydrate the group that leaves."}, "Water's own path also runs in such a bath, so a barrier above water's doesn't mean that this etchant slows the step."], "members": [{"member": "no further water molecules", "note": "Associative.", "ωB97M-V": 34.2, "PBE0-D3(BJ)": 34.7, "r²SCAN-D4": 35.0, "LC-ωPBE-D3(BJ)": 50.6, "CCSD(T)": 32.3, "ωB97M-V in C-PCM": 31.2}, {"member": "1 further water molecule", "note": "Associative.", "ωB97M-V": 39.0, "PBE0-D3(BJ)": 39.4, "r²SCAN-D4": 40.3, "LC-ωPBE-D3(BJ)": 55.8, "CCSD(T)": 36.6, "ωB97M-V in C-PCM": 32.6}, {"member": "2 further water molecules", "note": "Associative.", "ωB97M-V": 40.2, "PBE0-D3(BJ)": 39.7, "r²SCAN-D4": 40.6, "LC-ωPBE-D3(BJ)": 54.5, "CCSD(T)": 40.7, "ωB97M-V in C-PCM": 40.5}, {"member": "3 further water molecules", "note": "Associative.", "ωB97M-V": 43.4, "PBE0-D3(BJ)": 41.2, "r²SCAN-D4": 40.4, "LC-ωPBE-D3(BJ)": 59.8, "CCSD(T)": 44.6, "ωB97M-V in C-PCM": 39.7}, {"member": "4 further water molecules", "note": "Associative.", "ωB97M-V": 42.3, "PBE0-D3(BJ)": 42.1, "r²SCAN-D4": 45.0, "LC-ωPBE-D3(BJ)": 58.9, "CCSD(T)": 40.0, "ωB97M-V in C-PCM": 42.2}, {"member": "6 further water molecules", "note": "Associative. Its record lists a doubt.", "ωB97M-V": 41.1, "PBE0-D3(BJ)": 37.2, "r²SCAN-D4": 39.3, "LC-ωPBE-D3(BJ)": 56.9, "ωB97M-V in C-PCM": 38.1}], "agreement": {"margin": 4.0, "all methods": {"on_each_member's_sign": {"agree": 6, "disagree": 0}, "on_each_pair's_order": {"agree": 2, "disagree": 1, "too_close_to_tell": 12}}, "PBE0-D3(BJ) against ωB97M-V": {"on_each_member's_sign": {"agree": 6, "disagree": 0}, "on_each_pair's_order": {"agree": 4, "disagree": 0, "too_close_to_tell": 11}, "mean_difference": -0.983, "mean_absolute_difference_as_percent_of_the_mean_size": 3.2, "mean_absolute_difference_in_changes_between_members_as_percent_of_their_mean_size": null}, "r²SCAN-D4 against ωB97M-V": {"on_each_member's_sign": {"agree": 6, "disagree": 0}, "on_each_pair's_order": {"agree": 5, "disagree": 0, "too_close_to_tell": 10}, "mean_difference": 0.0667, "mean_absolute_difference_as_percent_of_the_mean_size": 4.2, "mean_absolute_difference_in_changes_between_members_as_percent_of_their_mean_size": null}, "LC-ωPBE-D3(BJ) against ωB97M-V": {"on_each_member's_sign": {"agree": 6, "disagree": 0}, "on_each_pair's_order": {"agree": 4, "disagree": 0, "too_close_to_tell": 11}, "mean_difference": 16.0, "mean_absolute_difference_as_percent_of_the_mean_size": 40.1, "mean_absolute_difference_in_changes_between_members_as_percent_of_their_mean_size": null}, "ωB97M-V in C-PCM against ωB97M-V": {"on_each_member's_sign": {"agree": 6, "disagree": 0}, "on_each_pair's_order": {"agree": 5, "disagree": 0, "too_close_to_tell": 10}, "mean_difference": -2.65, "mean_absolute_difference_as_percent_of_the_mean_size": 6.9, "mean_absolute_difference_in_changes_between_members_as_percent_of_their_mean_size": null}, "CCSD(T) against ωB97M-V": {"on_each_member's_sign": {"agree": 5, "disagree": 0}, "on_each_pair's_order": {"agree": 5, "disagree": 0, "too_close_to_tell": 5}, "mean_difference": -0.98, "mean_absolute_difference_as_percent_of_the_mean_size": 4.2, "mean_absolute_difference_in_changes_between_members_as_percent_of_their_mean_size": 46.1}}}, {"quantity": "the path's highest free energy above the separate reactants at 25 °C, in kJ/mol", "methods_and_checks": ["Each cluster is a free molecule, whose name gives the bond that breaks after a dash, or as atoms 1 and 2 of its SMILES, and one step's rate isn't a film's etch rate. The functionals' values are def2-TZVPD single points by PySCF 2.15.1, in SMD water unless another continuum is named, on B3LYP-D4's structures, which a learned potential proposed, and with B3LYP-D4's vibrations. Any CCSD(T) is Psi4 1.11's DLPNO, with MP2's correction to the basis limit and ωB97M-V's solvation. The separate reactants are the cluster alone, and the etchant with its waters, each at 1 mol/L but for water, which is pure. Every method's barrier is along the path whose top is the lowest found by ωB97M-V, though it may start from a minimum beside that path, and every method's highest free energy is on that same path, which needn't be the lowest by the other methods. These calculations missed their check against measurements. ωB97M-V's barriers are 13 kJ/mol (17%) off on average for molecules in water, and order 49 of 53 clearly different pairs rightly, but its differences are about as far off as the measured ones are large. Against films' etch rates it's 27 kJ/mol (30%) off for Si, Ge and their compounds, and 44 (54%) too low for metals' oxides. It orders only 24 of 35 clear pairs of films rightly, and wrongly makes nitride faster than silica in dilute HF, and Ge slower than Si in H₂O₂.", {"for": ["no further water molecules", "1 further water molecule"], "about": "The continuum alone hydrates a small ion too weakly, so with few waters the separate reactants lie too high, by tens of kJ/mol where there are none, and the levels above them are too low. The barrier can still be much higher, with so little water to carry a proton or hydrate the group that leaves."}, "Water's own path also runs in such a bath, so a barrier above water's doesn't mean that this etchant slows the step."], "members": [{"member": "no further water molecules", "ωB97M-V": 18.8, "PBE0-D3(BJ)": 20.8, "r²SCAN-D4": 16.1, "LC-ωPBE-D3(BJ)": 22.3, "CCSD(T)": 20.4, "ωB97M-V in C-PCM": 19.8}, {"member": "1 further water molecule", "ωB97M-V": 28.3, "PBE0-D3(BJ)": 29.4, "r²SCAN-D4": 26.9, "LC-ωPBE-D3(BJ)": 30.5, "CCSD(T)": 29.6, "ωB97M-V in C-PCM": 32.6}, {"member": "2 further water molecules", "ωB97M-V": 35.2, "PBE0-D3(BJ)": 38.0, "r²SCAN-D4": 33.4, "LC-ωPBE-D3(BJ)": 38.2, "CCSD(T)": 37.0, "ωB97M-V in C-PCM": 40.5}, {"member": "3 further water molecules", "ωB97M-V": 31.5, "PBE0-D3(BJ)": 37.3, "r²SCAN-D4": 28.7, "LC-ωPBE-D3(BJ)": 35.5, "CCSD(T)": 40.5, "ωB97M-V in C-PCM": 31.9}, {"member": "4 further water molecules", "ωB97M-V": 29.2, "PBE0-D3(BJ)": 31.7, "r²SCAN-D4": 26.3, "LC-ωPBE-D3(BJ)": 30.8, "CCSD(T)": 40.0, "ωB97M-V in C-PCM": 26.2}, {"member": "6 further water molecules", "ωB97M-V": 24.5, "PBE0-D3(BJ)": 32.8, "r²SCAN-D4": 27.3, "LC-ωPBE-D3(BJ)": 29.6, "ωB97M-V in C-PCM": 20.8}], "agreement": {"margin": 4.0, "all methods": {"on_each_member's_sign": {"agree": 6, "disagree": 0}, "on_each_pair's_order": {"agree": 6, "disagree": 1, "too_close_to_tell": 8}}, "PBE0-D3(BJ) against ωB97M-V": {"on_each_member's_sign": {"agree": 6, "disagree": 0}, "on_each_pair's_order": {"agree": 9, "disagree": 0, "too_close_to_tell": 6}, "mean_difference": 3.75, "mean_absolute_difference_as_percent_of_the_mean_size": 13.4, "mean_absolute_difference_in_changes_between_members_as_percent_of_their_mean_size": 45.9}, "r²SCAN-D4 against ωB97M-V": {"on_each_member's_sign": {"agree": 6, "disagree": 0}, "on_each_pair's_order": {"agree": 8, "disagree": 0, "too_close_to_tell": 7}, "mean_difference": -1.47, "mean_absolute_difference_as_percent_of_the_mean_size": 8.6, "mean_absolute_difference_in_changes_between_members_as_percent_of_their_mean_size": 32.3}, "LC-ωPBE-D3(BJ) against ωB97M-V": {"on_each_member's_sign": {"agree": 6, "disagree": 0}, "on_each_pair's_order": {"agree": 9, "disagree": 0, "too_close_to_tell": 6}, "mean_difference": 3.23, "mean_absolute_difference_as_percent_of_the_mean_size": 11.6, "mean_absolute_difference_in_changes_between_members_as_percent_of_their_mean_size": 22.5}, "ωB97M-V in C-PCM against ωB97M-V": {"on_each_member's_sign": {"agree": 6, "disagree": 0}, "on_each_pair's_order": {"agree": 9, "disagree": 0, "too_close_to_tell": 6}, "mean_difference": 0.717, "mean_absolute_difference_as_percent_of_the_mean_size": 10.6, "mean_absolute_difference_in_changes_between_members_as_percent_of_their_mean_size": 65.0}, "CCSD(T) against ωB97M-V": {"on_each_member's_sign": {"agree": 5, "disagree": 0}, "on_each_pair's_order": {"agree": 5, "disagree": 0, "too_close_to_tell": 5}, "mean_difference": 4.9, "mean_absolute_difference_as_percent_of_the_mean_size": 17.1, "mean_absolute_difference_in_changes_between_members_as_percent_of_their_mean_size": 73.3}}}]}